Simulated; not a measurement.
{"material": "P6₃mc CdS(11-20) on C2/c SrSiO₃(10-1)", "family": "junctions of semiconductors and insulators", "design": {"substrate": "SrSiO3", "film": "CdS", "fit": 1}, "method": "One abrupt interface between two stoichiometric slabs in vacuum, at 0 K, with the film strained to the substrate. Indices are on the axes of each space group's standard setting. Each crystal was relaxed beforehand in r²SCAN+rVV10 in VASP. The learned potential PET-MAD ranked its faces and endings, and with D3 chose the arrangement, and but for magnetic metals and some other magnets set the film's thinning and inner displacements and each slab's far face, which DFT holds as they are. r²SCAN+rVV10 in our DFT code (PAW, 480 eV, dipole correction) relaxed up to 6 Å on each side of the interface, and the same atoms of each slab alone, for up to three pairs of endings. The values are those of the pair with the highest work of separation less the cost of its two cuts, which is the potential's less what the bare slabs gain in DFT. Band edges are those of the unstrained bulk crystals in HSE06, plus any spin–orbit shift from r²SCAN in VASP, lined up by the atoms' potentials in each slab's middle, and followed to the interface along any field there.", "check_against_measurements": {"summary": "The valence offsets were compared with published measurements on 103 pairs, whatever face was measured, and the conduction offsets on 40, many of them derived from measured gaps. They were 0.91 and 0.93 eV off (root mean square). Half of the valence offsets were within 0.38 eV, but 19 missed by over 1 eV, and the worst by 3.9 eV. Sorted afterwards, those with a face that is said to be made neutral by a partly filled plane, or with a warning of a field, did no better than predicting no change, and those with a gap of over 6 eV were about 1.2 eV off. The work and the dipole are unchecked. About a fifth of the library was added after this comparison: most of its magnets, ordered alloys and semimetals, every crystal of over 24 atoms, and those with Pr, Nd or a noble gas.", "properties": {"valence offset": {"bar": "missed, with a mean error in a change of 0.92 eV, against a bar of 0.35 and 1.76 for predicting no change", "least_change_taken_as_resolved": "0.95 eV"}, "conduction offset": {"bar": "missed, with a mean error in a change of 0.70 eV, against a bar of 0.35 and 1.42 for predicting no change", "least_change_taken_as_resolved": "0.95 eV"}}}, "warnings": ["Only those faces of SrSiO₃ that have small cells were tried, so it may have one of lower energy.", "Nothing tests how far the two crystals would react in time, or whether this interface could be grown. Other faces, endings or oxygen contents can give very different values."], "substrate": {"formula": "SrSiO3", "space_group": "C2/c", "lattice_lengths_A": [12.29, 7.119, 10.878], "face": "(10-1)", "cells_in_the_ending": 1, "outer_planes_before_relaxing": "O₂, Sr₂ at 1.0 Å, Si₂O₂ at 1.5 Å, O₄ at 1.7 Å", "on_the_relaxed_bare_face": "each element's outermost atom lies at a depth of 0.0 Å for O, 1.0 Å for Sr and 1.2 Å for Si", "hse06_gap_eV": 6.46, "r2scan_rvv10_gap_without_spin_orbit_coupling_eV": 5.24, "spin_orbit_coupling_included": true, "bare_ionisation_energy_eV": 8.01, "bare_electron_affinity_eV": 1.55}, "film": {"formula": "CdS", "space_group": "P6_3mc", "lattice_lengths_A": [4.149, 4.149, 6.761], "face": "(11-20)", "cells_in_the_ending": 1, "outer_planes_before_relaxing": "Cd₂S₂, Cd₂S₂ at 2.1 Å", "on_the_relaxed_bare_face": "each element's outermost atom lies at a depth of 0.0 Å for S and 0.6 Å for Cd", "note": "The lattice lengths are the unstrained crystal's, and the bare levels the strained film's.", "hse06_gap_eV": 2.19, "r2scan_rvv10_gap_without_spin_orbit_coupling_eV": 1.59, "spin_orbit_coupling_included": true, "bare_ionisation_energy_eV": 6.62, "bare_electron_affinity_eV": 4.43}, "fit": "2 cells of CdS(11-20) on 1 of SrSiO₃(10-1), with [1-100] along [010], in 93.2 Å² and 192 atoms; the film is strained by −0.9% and −3.2% in the plane and +2.5% along its normal", "values": {"valence_offset_eV": 2.22, "conduction_offset_eV": -2.05, "work_of_separation_J_per_m2": 0.61, "shortest_distance_across_A": 2.2, "interface_dipole_eV": 0.83, "alignment": "straddling (type I), with the lower conduction edge in CdS and the higher valence edge in CdS"}, "standard_errors": {}, "definitions": {"valence_offset_eV": "The film's valence edge less the substrate's.", "conduction_offset_eV": "The film's conduction edge less the substrate's.", "work_of_separation_J_per_m2": "The energy to part the interface into two relaxed slabs, with the film still strained.", "shortest_distance_across_A": "The shortest distance between an atom of the substrate and one of the film.", "interface_dipole_eV": "How far joining raises the film's levels against the substrate's, from where a common vacuum level puts them."}, "search": ["the learned potential PET-MAD, with D3's dispersion, relaxed 32 placings, and has a work of separation of 0.63 J/m² for this one", "SrSiO₃ ends, before relaxing and in one cell of its face, in O₂, Sr₂ at 1.0 Å, Si₂O₂ at 1.5 Å, O₄ at 1.7 Å", "CdS ends, before relaxing and in one cell of its face, in Cd₂S₂, Cd₂S₂ at 2.1 Å"], "other_endings": [], "bonding": "shortest distance across 2.20 Å (Cd–O, the film's atom first); contacts within 1.17 times their covalent radii and 0.7 Å of both atoms' shortest: Cd–O 2.1 per nm² at 2.20–2.22 Å, S–Sr 2.1 per nm² at 2.98 Å", "structure": {"cell_A": [[7.119, 0.0, 0.0], [0.0, 13.089, 0.0], [0.0, 0.0, 51.84]], "symbols": "O O Sr Sr Si Si O O O O O O Sr Sr Si Si O O O O O O O O Si Si Sr Sr O O O O Sr Sr Si Si O O O O O O Sr Sr Si Si O O O O O O O O Si Si Sr Sr O O O O Sr Sr Si Si O O O O O O Sr Sr Si Si O O O O O O O O Si Si Sr Sr O O O O Sr Sr Si Si O O O O O O Sr Sr Si Si O O O O O O O O Si Si Sr Sr O O Cd Cd S S Cd Cd S S Cd Cd S S Cd Cd S S Cd Cd S S Cd Cd S S Cd Cd S S Cd Cd S S Cd Cd S S Cd Cd S S Cd Cd S S Cd Cd S S Cd Cd S S Cd Cd S S Cd Cd S S Cd Cd S S Cd Cd S S Cd Cd S S", "substrate_atoms": 120, "positions_from_the_learned_potential_A": [[2.65, 4.01, 6.82], [0.9, 10.55, 6.82], [1.97, 8.63, 7.81], [1.6, 2.08, 7.81], [3.2, 4.84, 8.04], [0.36, 11.38, 8.03], [5.82, 11.33, 8.26], [4.86, 4.78, 8.26], [6.6, 2.72, 8.5], [4.08, 9.27, 8.5], [2.85, 6.38, 8.37], [0.72, 12.92, 8.36], [5.45, 0.61, 9.38], [5.22, 7.15, 9.38], [4.81, 10.46, 9.24], [5.87, 3.92, 9.24], [0.96, 10.53, 9.39], [2.6, 3.99, 9.39], [0.64, 8.01, 9.99], [2.92, 1.47, 9.99], [4.05, 11.57, 10.11], [6.63, 5.03, 10.11], [4.9, 3.1, 10.35], [5.78, 9.64, 10.35], [0.3, 9.5, 10.5], [3.26, 2.95, 10.51], [1.66, 5.89, 10.81], [1.9, 12.43, 10.81], [6.48, 0.15, 11.47], [4.2, 6.7, 11.47], [0.67, 10.09, 11.93], [2.89, 3.55, 11.93], [5.4, 4.48, 12.52], [5.28, 11.02, 12.52], [6.82, 0.88, 12.85], [3.86, 7.42, 12.85], [2.21, 7.3, 13.03], [1.35, 0.75, 13.03], [3.1, 11.91, 13.19], [0.46, 5.36, 13.19], [6.44, 2.38, 13.22], [4.24, 8.92, 13.22], [1.78, 9.74, 14.07], [1.78, 3.2, 14.07], [1.19, 6.47, 14.07], [2.37, 13.02, 14.07], [4.5, 6.47, 14.07], [6.18, 13.02, 14.07], [4.24, 4.02, 14.91], [6.44, 10.56, 14.91], [0.46, 7.58, 14.94], [3.1, 1.03, 14.94], [1.35, 12.19, 15.1], [2.21, 5.64, 15.1], [3.86, 5.52, 15.28], [6.82, 12.07, 15.28], [5.28, 1.92, 15.61], [5.4, 8.46, 15.61], [2.9, 9.34, 16.22], [0.66, 2.79, 16.22], [4.22, 6.25, 16.66], [6.46, 12.8, 16.66], [1.84, 0.58, 17.27], [1.72, 7.13, 17.27], [3.26, 10.07, 17.6], [0.3, 3.52, 17.6], [5.77, 3.4, 17.78], [4.91, 9.95, 17.78], [6.66, 8.01, 17.94], [4.02, 1.47, 17.94], [2.88, 11.57, 17.98], [0.68, 5.03, 17.98], [5.34, 5.85, 18.82], [5.34, 12.39, 18.82], [4.75, 2.57, 18.82], [5.93, 9.12, 18.82], [0.94, 2.57, 18.82], [2.62, 9.12, 18.82], [0.68, 0.12, 19.66], [2.88, 6.67, 19.66], [4.02, 3.68, 19.69], [6.66, 10.23, 19.69], [4.91, 8.29, 19.85], [5.77, 1.75, 19.85], [0.3, 1.62, 20.04], [3.26, 8.17, 20.04], [1.73, 11.13, 20.36], [1.83, 4.58, 20.38], [6.4, 5.47, 21.01], [4.25, 12.04, 20.95], [0.65, 2.35, 21.41], [2.91, 8.9, 21.4], [5.49, 9.69, 22.04], [5.2, 3.16, 22.07], [6.79, 6.09, 22.42], [3.89, 12.65, 22.38], [2.24, 12.47, 22.53], [1.31, 5.9, 22.56], [3.05, 4.01, 22.86], [0.51, 10.57, 22.81], [6.5, 7.59, 22.91], [4.2, 1.05, 22.89], [1.67, 1.88, 23.5], [1.89, 8.42, 23.48], [1.29, 11.67, 23.66], [2.27, 5.12, 23.7], [4.57, 11.63, 23.49], [6.12, 5.1, 23.58], [4.28, 9.16, 24.32], [6.41, 2.63, 24.41], [0.58, 12.87, 24.42], [2.99, 6.34, 24.42], [1.23, 4.29, 24.68], [2.33, 10.81, 24.61], [3.98, 10.68, 24.74], [6.71, 4.14, 24.84], [5.1, 7.0, 25.15], [5.59, 0.42, 25.15], [4.64, 11.35, 26.01], [6.05, 4.81, 26.12], [4.22, 10.41, 44.4], [2.67, 0.6, 44.39], [4.82, 1.58, 45.02], [2.07, 11.4, 45.02], [1.04, 10.74, 42.83], [5.85, 0.92, 42.84], [1.15, 1.65, 42.71], [5.74, 11.47, 42.71], [4.6, 10.72, 40.58], [2.29, 0.9, 40.58], [4.69, 1.64, 40.66], [2.19, 11.46, 40.66], [1.07, 10.74, 38.51], [5.8, 0.93, 38.51], [1.1, 1.67, 38.51], [5.79, 11.48, 38.51], [4.63, 10.74, 36.38], [2.24, 0.93, 36.38], [4.66, 1.67, 36.38], [2.23, 11.48, 36.38], [1.07, 10.74, 34.25], [5.8, 0.93, 34.26], [1.1, 1.67, 34.25], [5.79, 11.48, 34.25], [4.58, 10.74, 32.15], [2.3, 0.93, 32.17], [4.71, 1.66, 32.1], [2.18, 11.49, 32.14], [0.96, 10.8, 30.0], [5.87, 0.9, 29.96], [1.13, 1.71, 30.08], [5.63, 11.47, 30.0], [4.2, 10.66, 28.05], [2.62, 0.65, 28.4], [4.8, 1.58, 27.77], [1.85, 11.5, 27.82], [4.22, 3.87, 44.4], [2.67, 7.14, 44.39], [4.82, 8.13, 45.02], [2.07, 4.85, 45.02], [1.04, 4.2, 42.83], [5.85, 7.47, 42.84], [1.15, 8.19, 42.71], [5.74, 4.92, 42.71], [4.6, 4.17, 40.58], [2.29, 7.44, 40.58], [4.69, 8.18, 40.66], [2.19, 4.91, 40.66], [1.07, 4.2, 38.51], [5.8, 7.47, 38.51], [1.1, 8.21, 38.51], [5.79, 4.94, 38.51], [4.63, 4.2, 36.38], [2.24, 7.47, 36.38], [4.66, 8.21, 36.38], [2.23, 4.94, 36.38], [1.07, 4.2, 34.25], [5.8, 7.47, 34.26], [1.1, 8.21, 34.25], [5.79, 4.94, 34.25], [4.71, 4.21, 32.07], [2.31, 7.43, 32.2], [4.71, 8.2, 32.11], [2.29, 4.91, 32.14], [1.28, 4.24, 29.88], [5.91, 7.44, 29.99], [1.17, 8.25, 30.1], [5.93, 4.91, 29.98], [4.81, 4.12, 27.84], [2.68, 7.15, 28.49], [4.82, 8.21, 27.86], [2.4, 4.86, 27.75]], "relaxed_positions_A": [[2.65, 4.01, 6.82], [0.9, 10.55, 6.82], [1.97, 8.63, 7.81], [1.6, 2.08, 7.81], [3.2, 4.84, 8.04], [0.36, 11.38, 8.03], [5.82, 11.33, 8.26], [4.86, 4.78, 8.26], [6.6, 2.72, 8.5], [4.08, 9.27, 8.5], [2.85, 6.38, 8.37], [0.72, 12.92, 8.36], [5.45, 0.61, 9.38], [5.22, 7.15, 9.38], [4.81, 10.46, 9.24], [5.87, 3.92, 9.24], [0.96, 10.53, 9.39], [2.6, 3.99, 9.39], [0.64, 8.01, 9.99], [2.92, 1.47, 9.99], [4.05, 11.57, 10.11], [6.63, 5.03, 10.11], [4.9, 3.1, 10.35], [5.78, 9.64, 10.35], [0.3, 9.5, 10.5], [3.26, 2.95, 10.51], [1.66, 5.89, 10.81], [1.9, 12.43, 10.81], [6.48, 0.15, 11.47], [4.2, 6.7, 11.47], [0.67, 10.09, 11.93], [2.89, 3.55, 11.93], [5.4, 4.48, 12.52], [5.28, 11.02, 12.52], [6.82, 0.88, 12.85], [3.86, 7.42, 12.85], [2.21, 7.3, 13.03], [1.35, 0.75, 13.03], [3.1, 11.91, 13.19], [0.46, 5.36, 13.19], [6.44, 2.38, 13.22], [4.24, 8.92, 13.22], [1.78, 9.74, 14.07], [1.78, 3.2, 14.07], [1.19, 6.47, 14.07], [2.37, 13.02, 14.07], [4.5, 6.47, 14.07], [6.18, 13.02, 14.07], [4.24, 4.02, 14.91], [6.44, 10.56, 14.91], [0.46, 7.58, 14.94], [3.1, 1.03, 14.94], [1.35, 12.19, 15.1], [2.21, 5.64, 15.1], [3.86, 5.52, 15.28], [6.82, 12.07, 15.28], [5.28, 1.92, 15.61], [5.4, 8.46, 15.61], [2.9, 9.34, 16.22], [0.66, 2.79, 16.22], [4.22, 6.25, 16.66], [6.46, 12.8, 16.66], [1.84, 0.58, 17.27], [1.72, 7.13, 17.27], [3.26, 10.07, 17.6], [0.3, 3.52, 17.6], [5.77, 3.4, 17.78], [4.91, 9.95, 17.78], [6.66, 8.01, 17.94], [4.02, 1.47, 17.94], [2.88, 11.57, 17.98], [0.68, 5.03, 17.98], [5.34, 5.85, 18.82], [5.34, 12.39, 18.82], [4.75, 2.57, 18.82], [5.93, 9.12, 18.82], [0.94, 2.57, 18.82], [2.62, 9.12, 18.82], [0.68, 0.12, 19.66], [2.88, 6.67, 19.66], [4.02, 3.68, 19.69], [6.66, 10.23, 19.69], [4.91, 8.29, 19.85], [5.77, 1.75, 19.85], [0.3, 1.62, 20.04], [3.26, 8.17, 20.04], [1.73, 11.12, 20.37], [1.83, 4.57, 20.39], [6.4, 5.47, 20.99], [4.25, 12.03, 20.94], [0.66, 2.35, 21.41], [2.9, 8.9, 21.41], [5.48, 9.7, 22.04], [5.21, 3.17, 22.07], [6.79, 6.09, 22.41], [3.88, 12.66, 22.36], [2.24, 12.48, 22.52], [1.32, 5.91, 22.55], [3.05, 4.01, 22.85], [0.5, 10.57, 22.8], [6.5, 7.6, 22.88], [4.2, 1.06, 22.86], [1.69, 1.89, 23.51], [1.88, 8.43, 23.5], [1.29, 11.68, 23.65], [2.28, 5.13, 23.69], [4.57, 11.65, 23.49], [6.12, 5.11, 23.57], [4.28, 9.17, 24.31], [6.41, 2.64, 24.39], [0.57, 12.88, 24.4], [3.01, 6.35, 24.41], [1.23, 4.31, 24.67], [2.33, 10.83, 24.6], [3.98, 10.69, 24.74], [6.71, 4.15, 24.83], [5.13, 7.02, 25.13], [5.57, 0.43, 25.12], [4.65, 11.35, 26.01], [6.03, 4.81, 26.11], [4.22, 10.43, 44.4], [2.66, 0.61, 44.39], [4.81, 1.6, 45.02], [2.07, 11.41, 45.02], [1.04, 10.76, 42.83], [5.84, 0.94, 42.84], [1.15, 1.66, 42.71], [5.74, 11.48, 42.71], [4.6, 10.73, 40.58], [2.28, 0.91, 40.58], [4.69, 1.65, 40.66], [2.19, 11.47, 40.66], [1.07, 10.76, 38.51], [5.8, 0.94, 38.51], [1.1, 1.68, 38.51], [5.79, 11.5, 38.51], [4.63, 10.76, 36.38], [2.24, 0.94, 36.38], [4.66, 1.68, 36.38], [2.23, 11.5, 36.38], [1.07, 10.76, 34.25], [5.8, 0.94, 34.25], [1.1, 1.68, 34.25], [5.79, 11.5, 34.25], [4.59, 10.74, 32.16], [2.29, 0.94, 32.18], [4.7, 1.67, 32.09], [2.18, 11.5, 32.13], [0.97, 10.8, 30.01], [5.86, 0.91, 29.96], [1.13, 1.71, 30.07], [5.64, 11.48, 30.0], [4.23, 10.66, 28.05], [2.61, 0.62, 28.4], [4.78, 1.59, 27.75], [1.86, 11.47, 27.81], [4.22, 3.88, 44.4], [2.66, 7.16, 44.39], [4.81, 8.14, 45.02], [2.07, 4.87, 45.02], [1.04, 4.21, 42.83], [5.84, 7.48, 42.84], [1.15, 8.21, 42.71], [5.74, 4.94, 42.71], [4.6, 4.19, 40.58], [2.28, 7.46, 40.58], [4.69, 8.2, 40.66], [2.19, 4.92, 40.66], [1.07, 4.21, 38.51], [5.8, 7.49, 38.51], [1.1, 8.22, 38.51], [5.79, 4.95, 38.51], [4.63, 4.21, 36.38], [2.24, 7.49, 36.38], [4.66, 8.22, 36.38], [2.23, 4.95, 36.38], [1.07, 4.21, 34.25], [5.8, 7.49, 34.25], [1.1, 8.22, 34.25], [5.79, 4.95, 34.25], [4.71, 4.21, 32.09], [2.3, 7.44, 32.2], [4.71, 8.21, 32.1], [2.28, 4.92, 32.13], [1.27, 4.24, 29.89], [5.91, 7.43, 30.0], [1.17, 8.25, 30.08], [5.92, 4.91, 29.98], [4.8, 4.13, 27.83], [2.68, 7.14, 28.47], [4.82, 8.21, 27.85], [2.37, 4.85, 27.74]], "largest_force_eV_per_A": 0.051}, "run_times": ["structure search with the learned potential PET-MAD and D3 (192 atoms): 546 s on 16 vCPUs (AMD EPYC).", "r²SCAN+rVV10 potentials and edges of a bulk crystal in our DFT code, 2 runs (4 to 30 atoms): 5 to 16 s each on 16 vCPUs (AMD EPYC, Intel Xeon).", "HSE06 band edges of a bulk crystal in our DFT code (30 atoms): 9 s on 60 vCPUs (AMD EPYC).", "HSE06 band edges of a bulk crystal in our DFT code (4 atoms): 23 s on 16 vCPUs (Intel Xeon).", "r²SCAN+rVV10 relaxation of a slab in our DFT code, 3 runs (72 to 192 atoms): 46 to 346 s each on 16 vCPUs (AMD EPYC).", "r²SCAN+rVV10 single point of a slab in our DFT code, 3 runs (72 to 192 atoms): 55 to 343 s each on 16 vCPUs (AMD EPYC, Intel Xeon)."]}